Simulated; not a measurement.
{"material": "amorphous Si₉₁Al₉ oxynitride with 36% N", "family": "silicate, aluminate and oxynitride glasses", "design": {"Al": 9, "Mg": 0, "Sr": 0, "La": 0, "Y": 0, "Sc": 0, "Ta": 0, "Ti": 0, "nitrogen": 36}, "nominal_atomic_percent": {"Si": 34.25, "Al": 3.39, "O": 39.91, "N": 22.45}, "method": "One small cell of this glass, which a learned potential quenched from the melt. r²SCAN in the DFT code relaxed the atoms without spin, in a cell whose volume the potential had set, and HSE06 was run on the result. A gap lies between a cell's highest filled and lowest empty levels at Γ, so tail and defect states count. The formation energy is from the elements' crystals and O₂ and N₂ molecules, with no correction. The quench is many orders of magnitude faster than any real melt's, and the glass has no hydrogen or pores, so a deposited film may be denser or lighter. This composition may crystallise, unmix or lose nitrogen when it is really melted.", "check_against_measurements": "None of these values has been checked against measurements.", "atoms_in_the_cell": {"Al": 3, "N": 17, "O": 31, "Si": 26}, "shows_crystalline_order": false, "formation_energy_ev_per_atom": -2.137, "r2scan_gap_ev": 3.517, "hse06_gap_ev": 4.503, "relaxation": {"converged": true, "steps": 8, "energy_change_ev": -0.151, "largest_force_left_ev_per_angstrom": 0.019}, "structure_from_the_learned_potential": {"cubic_cell_side_angstrom": 9.929, "positions_angstrom": {"Al": [[9.748, 6.603, 6.976], [7.16, 0.664, 4.793], [0.379, 0.46, 5.054]], "N": [[1.335, 7.731, 6.572], [3.238, 9.316, 1.762], [6.71, 0.582, 1.221], [2.111, 2.033, 2.269], [4.929, 4.318, 6.439], [8.012, 8.416, 1.141], [3.76, 9.101, 7.051], [3.241, 4.496, 2.823], [0.846, 8.037, 1.375], [2.317, 7.149, 3.637], [7.438, 3.446, 1.073], [8.167, 2.804, 8.148], [6.181, 9.145, 6.967], [5.339, 8.436, 9.583], [8.504, 0.43, 6.182], [5.119, 6.618, 7.172], [0.303, 3.67, 2.027]], "O": [[2.907, 7.42, 9.676], [7.266, 5.063, 5.918], [4.944, 1.67, 6.912], [9.448, 0.948, 1.665], [9.87, 2.84, 6.442], [5.713, 2.591, 9.537], [4.377, 6.882, 1.863], [0.808, 2.683, 8.971], [4.706, 6.198, 4.405], [0.102, 6.066, 5.242], [2.599, 3.962, 0.292], [0.008, 7.24, 9.245], [2.651, 5.6, 5.797], [1.573, 0.52, 6.288], [3.579, 2.664, 4.872], [8.787, 5.845, 1.317], [5.749, 3.726, 3.779], [7.397, 2.504, 5.312], [2.916, 3.047, 7.621], [9.86, 5.099, 7.921], [1.042, 9.451, 3.721], [1.533, 9.336, 8.702], [9.88, 1.854, 4.099], [3.174, 1.463, 9.806], [7.833, 9.625, 8.788], [7.97, 9.77, 3.561], [8.14, 4.433, 3.502], [6.714, 4.956, 8.647], [8.333, 7.615, 7.067], [5.437, 0.411, 4.754], [4.667, 2.121, 2.11]], "Si": [[6.86, 9.182, 0.088], [6.171, 5.244, 7.16], [7.839, 9.112, 7.241], [8.163, 9.918, 1.992], [8.436, 2.107, 6.61], [7.09, 3.493, 9.265], [7.102, 4.044, 4.643], [3.245, 1.088, 1.465], [2.422, 2.756, 9.114], [1.565, 6.72, 5.198], [8.66, 4.358, 1.963], [4.026, 2.911, 6.456], [1.396, 8.049, 9.662], [3.651, 6.171, 3.144], [1.826, 8.519, 2.694], [6.18, 2.176, 1.131], [4.233, 3.242, 3.488], [0.399, 2.0, 2.578], [4.951, 0.171, 6.295], [4.225, 5.809, 5.926], [5.03, 8.19, 7.822], [9.795, 3.523, 7.948], [4.044, 8.047, 0.77], [2.021, 3.756, 1.813], [2.037, 9.16, 7.116], [9.273, 7.317, 0.874]]}}, "structure_relaxed_by_dft": {"cubic_cell_side_angstrom": 9.929, "positions_angstrom": {"Al": [[9.715, 6.597, 6.848], [7.157, 0.59, 4.837], [0.445, 0.473, 5.091]], "N": [[1.218, 7.837, 6.45], [3.252, 9.324, 1.719], [6.739, 0.592, 1.224], [2.123, 2.032, 2.276], [4.902, 4.306, 6.438], [8.018, 8.415, 1.17], [3.751, 9.028, 7.017], [3.246, 4.504, 2.829], [0.849, 8.092, 1.408], [2.336, 7.157, 3.618], [7.453, 3.441, 1.072], [8.165, 2.82, 8.131], [6.187, 9.168, 6.956], [5.35, 8.434, 9.566], [8.536, 0.399, 6.206], [5.165, 6.611, 7.147], [0.303, 3.652, 2.049]], "O": [[2.891, 7.407, 9.683], [7.268, 5.0, 5.94], [4.823, 1.633, 6.93], [9.452, 0.961, 1.685], [9.883, 2.829, 6.44], [5.737, 2.551, 9.536], [4.393, 6.883, 1.843], [0.774, 2.748, 8.978], [4.724, 6.183, 4.391], [0.126, 6.037, 5.154], [2.578, 3.992, 0.306], [0.007, 7.23, 9.299], [2.652, 5.718, 5.843], [1.651, 0.583, 6.32], [3.545, 2.673, 4.864], [8.834, 5.846, 1.388], [5.745, 3.671, 3.794], [7.397, 2.455, 5.326], [2.866, 3.119, 7.614], [9.842, 5.124, 7.84], [1.136, 9.502, 3.747], [1.513, 9.314, 8.681], [9.903, 1.843, 4.122], [3.134, 1.496, 9.788], [7.849, 9.59, 8.804], [7.993, 9.777, 3.578], [8.134, 4.384, 3.529], [6.693, 4.932, 8.666], [8.304, 7.588, 7.057], [5.428, 0.404, 4.758], [4.667, 2.132, 2.094]], "Si": [[6.871, 9.177, 0.106], [6.162, 5.213, 7.169], [7.841, 9.092, 7.253], [8.181, 9.916, 2.012], [8.458, 2.079, 6.617], [7.088, 3.47, 9.265], [7.092, 3.991, 4.664], [3.228, 1.088, 1.436], [2.386, 2.808, 9.112], [1.553, 6.764, 5.157], [8.668, 4.354, 1.996], [3.981, 2.911, 6.455], [1.381, 8.064, 9.686], [3.67, 6.185, 3.136], [1.859, 8.55, 2.707], [6.188, 2.178, 1.139], [4.214, 3.233, 3.491], [0.411, 1.985, 2.606], [4.923, 0.151, 6.285], [4.232, 5.817, 5.919], [5.054, 8.18, 7.793], [9.783, 3.557, 7.911], [4.046, 8.039, 0.744], [2.017, 3.753, 1.825], [2.027, 9.159, 7.105], [9.293, 7.322, 0.916]]}}, "run_times": ["a learned potential's quench at 7 K/ps in LAMMPS, 4 melts to a run, 4 runs (396 to 401 atoms): 4,879 to 5,026 s each on 4 vCPUs (AMD EPYC).", "a learned potential's quench of 6 small cells in LAMMPS (80 atoms): 250 s on 4 vCPUs (AMD EPYC).", "r²SCAN relaxation, 6 runs (77 to 82 atoms): 13 to 46 s each on 16 vCPUs (AMD EPYC, Intel Xeon).", "r²SCAN single point, 6 runs (77 to 82 atoms): 5 to 6 s each on 16 vCPUs (AMD EPYC).", "HSE06 single point, 6 runs (77 to 82 atoms): 10 to 42 s each on 16 vCPUs (AMD EPYC, Intel Xeon)."]}